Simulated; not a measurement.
{"step": "SiFI3* → SiFI2* + I*", "face": "NiSi₂(111)", "method": "r²SCAN+rVV10 single points in two plane-wave PAW programs, our DFT code and VASP 6.6.1 (at 600 eV, mostly on its GW or hard potentials, with real-space projectors and from a rough start in RPBE), on a saddle and the minima on its two sides, as rev-vdW-DF2 made them from a learned potential's path. They share the slab of 108 atoms, the k-mesh and the smearing. Both values are without spin, so that they can be compared. rev-vdW-DF2 found no moment at the saddle, though r²SCAN may have a lower, magnetic state. The minima needn't be the lowest states of the reactants and products, and a star marks what is adsorbed. This tests the programs, and says nothing of the functional's own error.", "bonded": {"before": "no bond to the slab", "top": "no bond to the slab", "after": "Si to 1 Si; I to 1 Si"}, "top_above_the_minimum_before_it_eV": {"our DFT code": 0.3, "VASP": 0.306, "difference": "0.006 eV, 2.0% of their mean size"}, "top_above_the_minimum_after_it_eV": {"our DFT code": 1.549, "VASP": 1.554, "difference": "0.005 eV, 0.3% of their mean size"}, "run_times": ["r²SCAN+rVV10 single point on a slab in our DFT code, with a search for lower electronic states, 3 runs (113 atoms): 177 to 269 s each on 16 vCPUs (AMD EPYC)."]}